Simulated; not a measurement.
{"step": "SiF2CH3* → SiFCH3* + F*", "face": "NbSi₂(10-12)", "method": "r²SCAN+rVV10 single points in two plane-wave PAW programs, our DFT code and VASP 6.6.1 (at 600 eV, mostly on its GW or hard potentials, with real-space projectors and from a rough start in RPBE), on a saddle and the minima on its two sides, as rev-vdW-DF2 made them from a learned potential's path. They share the slab of 87 atoms, the k-mesh and the smearing. Both values are without spin, so that they can be compared. rev-vdW-DF2 found no moment at the saddle, though r²SCAN may have a lower, magnetic state. The minima needn't be the lowest states of the reactants and products, and a star marks what is adsorbed. This tests the programs, and says nothing of the functional's own error.", "bonded": {"before": "Si to 1 Nb and 1 Si; F to 1 Si", "top": "Si to 1 Nb and 1 Si; F to 1 Si", "after": "Si to 1 Nb and 1 Si; F to 1 Si"}, "top_above_the_minimum_before_it_eV": {"our DFT code": 0.088, "VASP": 0.083, "difference": "0.005 eV, of values near zero"}, "top_above_the_minimum_after_it_eV": {"our DFT code": 0.073, "VASP": 0.075, "difference": "0.002 eV, of values near zero"}, "run_times": ["r²SCAN+rVV10 single point on a slab in our DFT code, with a search for lower electronic states, 3 runs (94 atoms): 151 to 256 s each on 16 vCPUs (AMD EPYC, Intel Xeon)."]}